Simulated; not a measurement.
{"formula": "La2Mg3Ge6", "space_group": "Cmcm", "property": "orbital make-up of the electronic states", "method": {"name": "r²SCAN, with Löwdin's projections of the states", "program": "our DFT code", "known_error": "In our tests on 61 crystals, our DFT code and VASP agreed within 0.05 eV on a centre and 1 point on a share nine times in ten, but another choice of orbitals often changes a share by 10 to 60% of itself, and typically moves a centre by 0.1 eV, or by 0.3 for an early metal's d and 0.7 for a metal's p."}, "notes": ["Our DFT code projects the states on free atoms' orbitals, made orthogonal by Löwdin's method, and our own script averages over energy, so counts and shares are approximate.", "A shell's centre is the mean energy of the middle 80% of its filled states, over all its element's atoms, and its marks are the means around their 10% and 90% points. Its count includes its share of the bonds, so a formally empty shell has one too.", "Energies are from the valence-band top, and states are counted down to −12 eV, or −17 for La 5d, Ge 4s and Ge 4p. A shell may have gaps between its marks, so its centre is a mean and needn't be a level. Weight in a distant band can pull a mark far out, and the centre too.", "The shares of the highest filled and the lowest empty state are means over any states that are degenerate with them. Those within 0.3 eV can differ, since a flatter band nearby can outweigh that state.", "The rest of the states lies in shells that aren't named, such as most elements' outer s, or in no orbital, as between the atoms. Most metals' empty p shells aren't projected on, so their neighbours' counts and shares take in part of that weight.", "The d shell of La is wide enough to take in part of the neighbours' states, so its weight in the filled states can be too high.", "The f shell of La is empty in the free atom, so its count is mixed in from other states, and its weight in the filled states depends much on the projection.", "r²SCAN puts the empty f levels of La too low, so their share of the lowest empty states can be too high."], "caution": "The crystal's structure or ground state is in some doubt; see the notes after the results.", "structure": {"cell": {"a": 6.23, "b": 25.317, "c": 6.23}, "sites": [["La", "4c", 0, 0.1121, 0.25], ["La", "4c", 0, 0.3876, 0.25], ["Mg", "4c", 0, 0.6753, 0.25], ["Mg", "8e", 0.247, 0, 0], ["Ge", "4c", 0, 0.5656, 0.25], ["Ge", "4c", 0, 0.9325, 0.25], ["Ge", "16h", 0.2015, 0.2037, 0.5486]], "relaxed_in": "r²SCAN", "starting_structure": "a guess, made by putting other elements into another crystal's structure, and relaxing or resizing it with learned potentials"}, "values": {"filled_shells": {"La 5d": {"electrons_per_atom": 2.2, "centre_eV": -2.46, "lower_mark_eV": -7.4, "upper_mark_eV": -0.8}, "La 4f": {"electrons_per_atom": 0.2, "centre_eV": -1.3, "lower_mark_eV": -4.4, "upper_mark_eV": -0.3}, "Ge 4s": {"electrons_per_atom": 1.4, "centre_eV": -8.36, "lower_mark_eV": -11.1, "upper_mark_eV": -4.6}, "Ge 4p": {"electrons_per_atom": 3.1, "centre_eV": -2.5, "lower_mark_eV": -6.5, "upper_mark_eV": -0.8}}, "shares_within_0.3_eV_of_the_valence_band_top_percent": {"Ge 4p": 75, "La 5d": 14, "La 4f": 6, "Ge 4s": 2, "the rest": 3}, "shares_within_0.3_eV_of_the_conduction_band_bottom_percent": {"La 5d": 47, "Ge 4p": 33, "Ge 4s": 7, "La 4f": 3, "the rest": 10}, "shares_of_the_highest_filled_state_percent": {"Ge 4p": 80, "La 5d": 9, "La 4f": 8, "Ge 4s": 1, "the rest": 2}, "shares_of_the_lowest_empty_state_percent": {"La 5d": 61, "Ge 4p": 23, "Ge 4s": 4, "La 4f": 2, "the rest": 11}}, "ground_state": {"method": "r²SCAN", "program": "our DFT code", "energy_above_hull_meV_per_atom": 4, "magnetic_order": "none"}, "notes_on_the_results": {"notes": ["The remaining notes are on the crystal's structure and ground state.", "In r²SCAN, a gap as narrow as this crystal's is often half the real one, or less."]}, "run_times": {"this_property": ["Our DFT code, r²SCAN single point with density of states (22 atoms, 5×5×5 k-mesh, 9×9×9 k-mesh for the density of states): 2.4 min on 16 vCPUs (Intel Xeon)."]}}